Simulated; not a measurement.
{"formula": "SrTi2F10", "space_group": "C2/c", "property": "orbital make-up of the electronic states", "method": {"name": "r²SCAN, with Löwdin's projections of the states", "program": "our DFT code", "known_error": "In our tests on 61 crystals, our DFT code and VASP agreed within 0.05 eV on a centre and 1 point on a share nine times in ten, but another choice of orbitals often changes a share by 10 to 60% of itself, and typically moves a centre by 0.1 eV, or by 0.3 for an early metal's d and 0.7 for a metal's p."}, "notes": ["Our DFT code projects the states on free atoms' orbitals, made orthogonal by Löwdin's method, and our own script averages over energy, so counts and shares are approximate.", "A shell's centre is the mean energy of the middle 80% of its filled states, over all its element's atoms, and its marks are the means around their 10% and 90% points. Its count includes its share of the bonds, so a formally empty shell has one too.", "What a shell has below the lowest energy that is counted, as in the 2s bands of N, O and F, is left out, so its count can be short.", "Energies are from the valence-band top, and states are counted down to −12 eV. A shell may have gaps between its marks, so its centre is a mean and needn't be a level. Weight in a distant band can pull a mark far out, and the centre too.", "The shares of the highest filled and the lowest empty state are means over any states that are degenerate with them. Those within 0.3 eV can differ, since a flatter band nearby can outweigh that state.", "The rest of the states lies in shells that aren't named, such as most elements' outer s, or in no orbital, as between the atoms. Most metals' empty p shells aren't projected on, so their neighbours' counts and shares take in part of that weight.", "The empty d shell of Sr is projected on for the shares, and not for the counts.", "The d shell of Sr is wide enough to take in part of the neighbours' states, so its weight in the filled states can be too high.", "The remaining notes are on the crystal's structure and ground state.", "The gap of a halide in r²SCAN is typically 25 to 35% too narrow, by our tests."], "values": {"filled_shells": {"Ti 3d": {"electrons_per_atom": 1.7, "centre_eV": -2.99, "lower_mark_eV": -4.1, "upper_mark_eV": -1.5}, "F 2p": {"electrons_per_atom": 5.5, "centre_eV": -1.82, "lower_mark_eV": -3.7, "upper_mark_eV": -0.4}}, "shares_within_0.3_eV_of_the_valence_band_top_percent": {"F 2p": 98, "Ti 3d": 1, "Sr 4d": 1, "the rest": 1}, "shares_within_0.3_eV_of_the_conduction_band_bottom_percent": {"Ti 3d": 85, "F 2p": 13, "the rest": 2}, "shares_of_the_highest_filled_state_percent": {"F 2p": 99, "Ti 3d": 1, "the rest": 1}, "shares_of_the_lowest_empty_state_percent": {"Ti 3d": 87, "F 2p": 10, "Sr 4d": 2, "the rest": 1}}, "structure": {"cell": {"a": 5.72, "b": 14.592, "c": 8.345, "beta": 106.57}, "sites": [["Sr", "4e", 0, 0.0758, 0.25], ["Ti", "8f", 0.1912, 0.3472, 0.0965], ["F", "4e", 0, 0.3029, 0.25], ["F", "4e", 0, 0.8039, 0.25], ["F", "8f", 0.1021, 0.3632, 0.5592], ["F", "8f", 0.1487, 0.2088, 0.0736], ["F", "8f", 0.1808, 0.057, 1.0025], ["F", "8f", 0.2281, 0.44, 0.2503]], "relaxed_in": "r²SCAN", "starting_structure": "a guess, made by putting other elements into a known structure and scaling its cell"}, "ground_state": {"method": "r²SCAN", "program": "our DFT code", "energy_above_hull_meV_per_atom": 20, "magnetic_order": "none"}, "run_times": {"this_property": ["Our DFT code, r²SCAN single point with density of states, 2 runs (26 atoms, 100 k-points, 847-point k-mesh for the density of states): 60 to 63 s each on 16 vCPUs (AMD EPYC).", "Of these, the runs added for the analysis of the shells (methods run: r²SCAN) used 16 vCPU-minutes.", "Of these, the runs added for the analysis of the band edges (methods run: r²SCAN) used 17 vCPU-minutes.", "A calculation may also rest on runs that weren't added for it."]}}